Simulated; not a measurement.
{"series": "Wet etching by F⁻, with 3 further water molecules: MO(OH)₂–OMO(OH)₂", "what_changes": "the element M", "about": "These values are gathered from the members' own records, and the series may have further members that aren't given here. A pair of members is compared in the methods that have both. The methods disagree on it if two put it in opposite orders, each by more than any stated margin, and it's otherwise too close to tell if one is within that margin. Signs are counted likewise. A percentage is null where the mean size is within the margin. Agreement between methods doesn't show that they're right.", "quantities": [{"quantity": "the free-energy barrier at 25 °C, in kJ/mol, as the largest rise from the separate reactants, their complex or an intermediate", "methods_and_checks": ["Each cluster is a free molecule, whose name gives the bond that breaks after a dash, or as atoms 1 and 2 of its SMILES, and one step's rate isn't a film's etch rate. The functionals' values are def2-TZVPD single points by PySCF 2.15.1, in SMD water unless another continuum is named, on B3LYP-D4's structures, which a learned potential proposed, and with B3LYP-D4's vibrations. Any CCSD(T) is Psi4 1.11's DLPNO, with MP2's correction to the basis limit and ωB97M-V's solvation. The separate reactants are the cluster alone, and the etchant with its waters, each at 1 mol/L but for water, which is pure. Every method's barrier is along the path whose top is the lowest found by ωB97M-V, though it may start from a minimum beside that path, and every method's highest free energy is on that same path, which needn't be the lowest by the other methods. These calculations missed their check against measurements. ωB97M-V's barriers are 13 kJ/mol (17%) off on average for molecules in water, and order 49 of 53 clearly different pairs rightly, but its differences are about as far off as the measured ones are large. Against films' etch rates it's 27 kJ/mol (30%) off for Si, Ge and their compounds, and 44 (54%) too low for metals' oxides. It orders only 24 of 35 clear pairs of films rightly, and wrongly makes nitride faster than silica in dilute HF, and Ge slower than Si in H₂O₂.", "A metal starts with at most four neighbours here, fewer than it has in many solids, and so may react far more easily than its film. Its levels include its uptake of water, which is taken to be fast, so they aren't like for like with a nonmetal's. It can take up only the case's own few waters, which it shares with any second metal, so it may still have too few."], "members": [{"member": "VO(OH)₂–OVO(OH)₂", "note": "Binding first. Its record lists a doubt.", "ωB97M-V": 41.3, "PBE0-D3(BJ)": 57.0, "LC-ωPBE-D3(BJ)": 40.5}, {"member": "NbO(OH)₂–ONbO(OH)₂", "note": "Binding first. Its record lists a doubt.", "ωB97M-V": 43.1, "PBE0-D3(BJ)": 36.2, "r²SCAN-D4": 41.3, "LC-ωPBE-D3(BJ)": 40.0, "ωB97M-V in C-PCM": 55.8}, {"member": "TaO(OH)₂–OTaO(OH)₂", "note": "Binding first.", "ωB97M-V": 61.8, "PBE0-D3(BJ)": 56.5, "r²SCAN-D4": 59.6, "LC-ωPBE-D3(BJ)": 64.3, "ωB97M-V in C-PCM": 75.2}]}, {"quantity": "the path's highest free energy above the separate reactants at 25 °C, in kJ/mol", "methods_and_checks": ["Each cluster is a free molecule, whose name gives the bond that breaks after a dash, or as atoms 1 and 2 of its SMILES, and one step's rate isn't a film's etch rate. The functionals' values are def2-TZVPD single points by PySCF 2.15.1, in SMD water unless another continuum is named, on B3LYP-D4's structures, which a learned potential proposed, and with B3LYP-D4's vibrations. Any CCSD(T) is Psi4 1.11's DLPNO, with MP2's correction to the basis limit and ωB97M-V's solvation. The separate reactants are the cluster alone, and the etchant with its waters, each at 1 mol/L but for water, which is pure. Every method's barrier is along the path whose top is the lowest found by ωB97M-V, though it may start from a minimum beside that path, and every method's highest free energy is on that same path, which needn't be the lowest by the other methods. These calculations missed their check against measurements. ωB97M-V's barriers are 13 kJ/mol (17%) off on average for molecules in water, and order 49 of 53 clearly different pairs rightly, but its differences are about as far off as the measured ones are large. Against films' etch rates it's 27 kJ/mol (30%) off for Si, Ge and their compounds, and 44 (54%) too low for metals' oxides. It orders only 24 of 35 clear pairs of films rightly, and wrongly makes nitride faster than silica in dilute HF, and Ge slower than Si in H₂O₂.", "A metal starts with at most four neighbours here, fewer than it has in many solids, and so may react far more easily than its film. Its levels include its uptake of water, which is taken to be fast, so they aren't like for like with a nonmetal's. It can take up only the case's own few waters, which it shares with any second metal, so it may still have too few."], "members": [{"member": "VO(OH)₂–OVO(OH)₂", "ωB97M-V": 30.4, "PBE0-D3(BJ)": 26.9, "LC-ωPBE-D3(BJ)": 37.2, "ωB97M-V in C-PCM": 25.8}, {"member": "NbO(OH)₂–ONbO(OH)₂", "ωB97M-V": -16.8, "PBE0-D3(BJ)": 4.0, "r²SCAN-D4": -22.1, "LC-ωPBE-D3(BJ)": -5.8, "ωB97M-V in C-PCM": -49.0}, {"member": "TaO(OH)₂–OTaO(OH)₂", "ωB97M-V": -54.4, "PBE0-D3(BJ)": -31.5, "r²SCAN-D4": -54.7, "LC-ωPBE-D3(BJ)": -47.2, "ωB97M-V in C-PCM": -99.9}]}]}